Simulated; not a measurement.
{"formula": "Zr3SBr7", "space_group": "P3m1", "property": "band gap", "method": {"name": "HSE06, without phonons or spin–orbit coupling", "program": "dft", "known_error": "We have no test on such magnets, and in our tests on 44 magnetic insulators of 3d metals HSE06 missed the measured gap by 0.7 eV on average."}, "notes": ["Whether the gap is direct is judged in the zone of the magnetic cell, which is twice as large as the crystal's primitive cell and folds its bands.", "The remaining notes are on the crystal's structure and ground state.", "r²SCAN+rVV10 can choose the wrong magnetic order, or give one to a crystal that really has none."], "caution": "The crystal's structure or ground state is in some doubt; see the notes after the results.", "structure": {"cell": {"a": 7.484, "c": 6.331}, "sites": [["Zr", "3d", 0.1464, 0.8536, 0], ["S", "1a", 0, 0, 0.2589], ["Br", "1b", "1/3", "2/3", 0.7585], ["Br", "3d", 0.5005, 0.4995, 0.2323], ["Br", "3d", 0.8313, 0.1687, 0.7322]], "relaxed_in": "r²SCAN+rVV10", "starting_structure": "a guess, made by putting other elements into a structure that a learned potential had relaxed, and scaling its cell"}, "values": {"band_gap_eV": 1.35, "gap_type": "indirect", "least_direct_gap_eV": 1.48, "sizes_of_the_largest_moments_within_atomic_spheres_μB": {"Zr": 0.48}}, "ground_state": {"method": "r²SCAN+rVV10", "program": "dft", "energy_above_hull_meV_per_atom": 26, "band_gap_eV": 0.83, "magnetic_order": "antiferromagnetic", "kind_of_order_is_decided_in_this_method": false}, "notes_on_the_results": {"notes": ["The remaining notes are on the crystal's structure and ground state.", "The magnetic order is undecided, since the lowest states are too close to rank with confidence.", "The gap depends on the order: in r²SCAN+rVV10 and on the same k-points, another state, with a net moment of 3.0 μB per formula unit, has a gap that is 0.06 eV narrower."]}, "run_times": {"this_property": ["HSE06 single point with band energies (22 atoms, 18 k-points, bands at 6 k-points, spin-polarised): 68 s on 32 vCPUs (Intel Xeon)."]}}